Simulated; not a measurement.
{"property": "nucleation of a metal on a surface: a small cluster, flat against heaped", "metal": "W", "atoms": 6, "substrate": "Ta(110)", "series": ["W clusters on Ta(110), by the number of atoms", "Clusters of 6 atoms on Ta(110), by the metal", "Clusters of 6 W atoms, by the substrate"], "slab": "The slab was cut from the bulk crystal, and its lowest 48 atoms are held. Its cell has 96 atoms.", "method": "Plane-wave PAW DFT, with a dipole correction, a 3×3 k-mesh and 0.15 eV of Gaussian smearing, from which the energies are extrapolated to none. r²SCAN+rVV10 (cutoff 450 eV) chose the structures. RPBE (420 eV) and PBEsol (420 eV) relaxed those again wherever they give a value, with no wider search. Each of these has its own lattice constant. In the DFT code each final energy had a search for lower electronic states with collinear spins, which doesn't try every magnetic order. There is no spin–orbit, zero-point or thermal term, and no vibrations were calculated. The free atom is in each method's lowest state, which needn't be the real atom's.", "search": "The learned potentials PET-MAD-S v1.6.0 and PET-OMat-S v1.0.0 (with D3) relaxed 200 random, grown and altered starts, and any that split or came within 4.3 Å of its periodic image was dropped. r²SCAN+rVV10 at 450 eV on a 2×2 k-mesh shifted off Γ began to relax 17 of their low structures, and went on with 5, of which 2 had the full settings. A potential also chose some of the relaxations' steps, but every structure here ends on DFT's own forces (at most 0.06 eV/Å, or 0.08 in the other relaxed methods).", "definitions": "A cluster is heaped if an atom sits on top of others, or stands over 1.2 Å above one and clearly further from the slab, so an upright one counts. Any other is called flat, and can be tilted, puckered or even three-dimensional. Either may be a saddle. One under which a bond of the slab has parted counts apart, as reacted. Reactions, alloying and defects weren't searched for. But for their difference, the energies are of the lower of flat and heaped, and a positive binding is a gain.", "known_errors": "This method missed our own marks against measurements. In r²SCAN+rVV10, dimers' binding on metals had a median error of 47% (0.09 eV; always guessing the measured median gives 34%), too strong in 6 of 14, with the right sign in 10 of 11 changes over 0.1 eV. Lone atoms' binding, nearly all on metals, had a median error of 26% (0.53 eV; always guessing the measured median gives 15%), too strong in 21 of 26, with the right sign in 48 of 62 changes over 0.1 eV. Whether the flat cluster of six is the lower gave the observed wetting in 50 of 59 pairs, and wrongly said 'wets' in 9 and 'does not wet' in 0, while guessing that metals alone are wetted gets 50. No nitride, silica or passivated face was among these. A search of twice the effort from another seed, on 25 random pairs of this sort, ended over 0.1 eV lower for 8 of 129 structures and as much higher for 1 (by at most 1.2 eV, or 11% of that one's binding against free atoms). It found 6 forms that the first hadn't, and missed 3. With a denser mesh (and a metal one layer thicker) or a wider sheet, the binding per atom of 12 clusters of four against free atoms moved by at most 0.09 eV (2%). Heaped less flat moved by at most 0.11 eV (10% of its mean size), but for one case whose new search missed the lowest heap, by 2.0 eV.", "energies_eV": {"heaped less flat, for the whole cluster (positive if flat is lower)": {"r²SCAN+rVV10": 1.79, "RPBE": 1.69, "PBEsol": 1.81}, "binding per atom, against lone adatoms": {"r²SCAN+rVV10": 0.74, "RPBE": 0.63, "PBEsol": 0.81}, "binding of the last atom, against a lone adatom": {"r²SCAN+rVV10": 1.2, "RPBE": 1.07, "PBEsol": 1.32}, "energy per atom over the bulk metal": {"r²SCAN+rVV10": 1.12, "RPBE": 0.93, "PBEsol": 1.09}, "binding per atom, against free atoms": {"r²SCAN+rVV10": 7.23, "RPBE": 6.72, "PBEsol": 8.05}, "binding against two clusters, of 4 and 2 atoms": {"r²SCAN+rVV10": 1.4, "RPBE": 1.19, "PBEsol": 1.51}, "binding against two clusters, of 3 and 3 atoms": {"r²SCAN+rVV10": 1.61, "RPBE": 1.48, "PBEsol": 1.81}}, "agreement_on_the_sign": {"heaped less flat, for the whole cluster (positive if flat is lower)": "all 3 methods agree", "binding per atom, against lone adatoms": "all 3 methods agree"}, "structures_in_r²SCAN+rVV10": {"surface_cell_ang": [[11.41, -8.07], [7.61, 10.76]], "flat": {"shape": "planar", "raised_atoms": 0, "distances_between_neighbours_ang": [2.53, 2.53, 2.57, 2.57, 2.59, 2.73, 2.74, 2.97, 2.97], "each_atom's_nearest_in_the_slab_ang": ["Ta 2.61, Ta 2.72", "Ta 2.59, Ta 2.61", "Ta 2.53, Ta 2.71", "Ta 2.60, Ta 2.72", "Ta 2.59, Ta 2.62", "Ta 2.53, Ta 2.71"], "heights_over_the_clean_slab's_highest_atom_but_H_ang": [2.05, 2.11, 1.96, 2.05, 2.11, 1.96], "largest_move_of_a_slab_atom_but_H_ang": 0.12, "bader_charge_e": -2.34, "atoms'_Hirshfeld_moments_muB": [0.0, 0.0, 0.0, 0.0, 0.0, 0.0], "moment_of_the_cell_muB": 0.0, "work_function_eV": 4.41, "binding_within_the_cluster_lifted_off_and_frozen_eV": 18.34, "binding_of_that_frozen_cluster_to_the_slab_eV": 25.05, "distance_to_its_periodic_image_ang": 7.8, "atoms_from_its_middle_ang": ["W -0.52 1.19 0.01", "W -3.08 1.13 0.07", "W -2.22 -1.24 -0.08", "W 0.52 -1.19 0.01", "W 3.08 -1.13 0.07", "W 2.22 1.24 -0.08"], "nearest_slab_atoms_ang": ["Ta -1.41 0.00 -2.13", "Ta 1.41 0.00 -2.13", "Ta 4.25 0.02 -1.93", "Ta -4.25 -0.02 -1.93", "Ta -2.40 2.68 -1.92", "Ta 2.40 -2.68 -1.92", "Ta 3.36 2.73 -2.04", "Ta -3.36 -2.73 -2.04", "Ta -0.48 -2.77 -1.97", "Ta 0.48 2.77 -1.97", "Ta 5.25 -2.69 -1.95", "Ta -5.25 2.69 -1.95"]}, "heaped": {"shape": "three-dimensional", "raised_atoms": 1, "distances_between_neighbours_ang": [2.4, 2.46, 2.49, 2.53, 2.64, 2.78, 2.81, 2.98, 2.99, 3.04], "each_atom's_nearest_in_the_slab_ang": ["Ta 2.51, Ta 2.79", "Ta 2.59, Ta 2.77, Ta 2.87", "Ta 2.60, Ta 2.62, Ta 2.94", "Ta 2.53, Ta 2.62", "Ta 3.18", "Ta 2.47, Ta 2.70"], "heights_over_the_clean_slab's_highest_atom_but_H_ang": [2.02, 2.07, 2.08, 1.9, 3.33, 1.9], "largest_move_of_a_slab_atom_but_H_ang": 0.19, "bader_charge_e": -2.08, "atoms'_Hirshfeld_moments_muB": [0.0, 0.0, 0.0, 0.0, 0.0, 0.0], "moment_of_the_cell_muB": 0.0, "work_function_eV": 4.32, "binding_within_the_cluster_lifted_off_and_frozen_eV": 17.97, "binding_of_that_frozen_cluster_to_the_slab_eV": 23.63, "distance_to_its_periodic_image_ang": 8.5, "atoms_from_its_middle_ang": ["W 1.21 0.98 -0.20", "W -1.59 0.76 -0.15", "W 1.79 -1.95 -0.13", "W -1.18 -2.25 -0.31", "W 0.01 -0.73 1.11", "W -0.24 3.18 -0.32"], "nearest_slab_atoms_ang": ["Ta -1.02 2.01 -2.34", "Ta 1.90 2.15 -2.31", "Ta -2.03 -3.44 -2.38", "Ta 2.86 -0.63 -2.10", "Ta 0.86 -3.42 -2.09", "Ta -0.02 -0.68 -2.07", "Ta 0.89 4.77 -2.20", "Ta -2.97 -0.68 -2.07", "Ta -1.97 4.71 -2.10", "Ta 3.71 -3.34 -2.10", "Ta -3.88 2.03 -2.09"]}}, "lone_adatom": {"binding_against_the_free_atom_eV": {"r²SCAN+rVV10": 6.49, "RPBE": 6.09, "PBEsol": 7.24}, "in_r²SCAN+rVV10": {"each_atom's_nearest_in_the_slab_ang": ["Ta 2.48, Ta 2.48, Ta 2.78, Ta 2.78"], "heights_over_the_clean_slab's_highest_atom_but_H_ang": [1.67], "largest_move_of_a_slab_atom_but_H_ang": 0.14, "bader_charge_e": -0.68, "atoms'_Hirshfeld_moments_muB": [0.0], "moment_of_the_cell_muB": 0.0, "work_function_eV": 4.76}}, "free_atom's_unpaired_electrons": {"r²SCAN+rVV10": 6.0, "RPBE": 6.0, "PBEsol": 6.0}, "bulk_metal_cohesive_energy_eV": {"r²SCAN+rVV10": 8.35, "RPBE": 7.65, "PBEsol": 9.14}, "clean_slab_in_r²SCAN+rVV10": {"work_function_eV": 4.99}, "other_runs": "Those of the lone adatom, the clean slab and the other references are in this pair's record of two atoms, and each smaller cluster's in its own.", "run_times": ["search for a cluster's structures on the learned potential PET-MAD-S v1.6.0 (102 atoms): 574 s on 8 vCPUs (AMD EPYC).", "search for a cluster's structures on the learned potential PET-OMat-S v1.0.0 (102 atoms): 673 s on 8 vCPUs (AMD EPYC).", "relaxation of a cluster on the slab, with no result as it ran out of memory, 15 runs: 846 to 2,249 s each on 16 vCPUs (AMD EPYC).", "r²SCAN+rVV10 points of a first look at a cluster (first steps chosen on PET-MAD-S v1.6.0, corrected to them), in the DFT code, 10 runs (102 atoms): 551 to 991 s each on 32 vCPUs (AMD EPYC, Intel Xeon).", "r²SCAN+rVV10 points of a first look at a cluster (first steps chosen on PET-MAD-S v1.6.0, corrected to them), in the DFT code (102 atoms): 1,523 s on 16 vCPUs (AMD EPYC).", "r²SCAN+rVV10 points of a first look at a cluster (first steps chosen on PET-OMat-S v1.0.0, corrected to them), in the DFT code, 5 runs (102 atoms): 654 to 899 s each on 32 vCPUs (AMD EPYC).", "r²SCAN+rVV10 points of a first look at a cluster (first steps chosen on PET-OMat-S v1.0.0, corrected to them), in the DFT code (102 atoms): 1,322 s on 16 vCPUs (AMD EPYC).", "r²SCAN+rVV10 points that relax a cluster (first steps chosen on PET-MAD-S v1.6.0, corrected to them), in the DFT code (102 atoms): 708 s on 8 vCPUs (AMD EPYC).", "r²SCAN+rVV10 points that relax a cluster (first steps chosen on PET-OMat-S v1.0.0, corrected to them), in the DFT code, 2 runs (102 atoms): 695 to 1,096 s each on 8 vCPUs (AMD EPYC).", "r²SCAN+rVV10 points that relax a cluster, with the search for lower states (first steps chosen on PET-MAD-S v1.6.0, corrected to them), in the DFT code (102 atoms): 2,564 s on 32 vCPUs (AMD EPYC).", "r²SCAN+rVV10 points that relax a cluster, with the search for lower states (first steps chosen on PET-OMat-S v1.0.0, corrected to them), in the DFT code (102 atoms): 1,920 s on 32 vCPUs (AMD EPYC).", "RPBE points that relax a cluster, with the search for lower states (first steps chosen on PET-MAD-S v1.6.0, corrected to them), in the DFT code (102 atoms): 471 s on 32 vCPUs (AMD EPYC).", "PBEsol points that relax a cluster, with the search for lower states (first steps chosen on PET-MAD-S v1.6.0, corrected to them), in the DFT code (102 atoms): 444 s on 32 vCPUs (AMD EPYC).", "r²SCAN+rVV10 single points of a cluster lifted off its slab, with the search for lower states, in the DFT code, 2 runs (6 atoms): 626 to 814 s each on 8 vCPUs (AMD EPYC).", "RPBE points that relax a cluster, with the search for lower states (first steps chosen on PET-OMat-S v1.0.0, corrected to them), in the DFT code (102 atoms): 1,118 s on 32 vCPUs (AMD EPYC).", "PBEsol points that relax a cluster, with the search for lower states (first steps chosen on PET-OMat-S v1.0.0, corrected to them), in the DFT code (102 atoms): 1,004 s on 32 vCPUs (AMD EPYC)."]}